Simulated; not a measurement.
{"formula": "Cs(NH3)2NH2", "space_group": "C222_1", "property": "effective masses", "method": {"name": "r²SCAN+rVV10 without spin–orbit coupling or phonons, as the bare bands' conductivity masses, averaged over each edge's carriers at 300 K", "program": "The DFT code and BoltzTraP2 26.3.1", "known_error": "We have no test on bands as narrow as its holes', whose masses depend strongly on the functional, and whose real carriers often hop as small polarons, while in our tests the electrons' masses of 12 semiconductors were 8% off HSE06's."}, "notes": ["A carrier's mass is the harmonic mean over directions.", "The distance to the next band is the least at one k-point, among the states within 0.1 eV of the edge.", "Coordinates of k are in the reciprocal axes of the conventional cell.", "The remaining notes are on the crystal's structure and ground state.", "The gap in r²SCAN+rVV10 is typically 20 to 30% too narrow, by our tests."], "structure": {"cell": {"a": 7.051, "b": 10.128, "c": 7.305}, "sites": [["Cs", "4b", 0, 0.0419, 0.25], ["N", "4a", 0.6582, 0, 0], ["N", "8c", 0.2476, 0.3038, 0.4295], ["H", "8c", 0.0664, 0.4961, 0.8913], ["H", "8c", 0.1184, 0.3272, 0.4837], ["H", "8c", 0.2287, 0.3103, 0.2915], ["H", "8c", 0.2234, 0.294, 0.9598]], "relaxed_in": "r²SCAN+rVV10", "starting_structure": "a guess, made by putting other elements into another crystal's structure, and relaxing or resizing it with learned potentials"}, "values": {"electron_mass_mₑ": 0.47, "electron_masses_by_direction_mₑ": {"along b": 0.41, "along a": 0.5, "along c": 0.52}, "electron_density_of_states_mass_mₑ": 0.47, "effective_density_of_conduction_states_at_300_K_per_cm3": 8e+18, "conduction_bottom_at": "Γ", "distance_to_the_next_conduction_band_eV": 2.08, "hole_mass_mₑ": 5.3, "hole_masses_by_direction_mₑ": {"along b": 2.5, "along c": 12, "along a": 12}, "hole_density_of_states_mass_mₑ": 8.5, "effective_density_of_valence_states_at_300_K_per_cm3": 6.2e+20, "valence_top_at": "near k = (0.2, 0, 0)", "distance_to_the_next_valence_band_eV": 0.0}, "ground_state": {"method": "r²SCAN+rVV10", "program": "dft", "energy_above_hull_meV_per_atom": 16, "magnetic_order": "none"}, "notes_on_the_results": {"notes": ["The valence band comes within 0.02 eV of its top at Γ too."]}, "run_times": {"this_property": ["r²SCAN+rVV10 single point with band energies, 6 runs (24 atoms, 48 k-points): from 7 s (bands at 159 k-points) to 18 s (bands at 320 k-points) on 16 vCPUs (AMD EPYC), summing to 64 s.", "r²SCAN+rVV10 single point with band energies (24 atoms, 48 k-points, bands at 1 k-point): 12 s on 4 vCPUs (Intel Xeon).", "BoltzTraP2, band interpolation and Boltzmann transport (24 atoms, 3 bands, 373 irreducible k-points): 14 s on 4 vCPUs (AMD EPYC).", "Together these used 19 vCPU-minutes."]}}